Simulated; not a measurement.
{"formula": "Ca(BF4)2", "space_group": "C2/m", "property": "orbital make-up of the electronic states", "method": {"name": "r²SCAN, with Löwdin's projections of the states", "program": "our DFT code", "known_error": "In our tests on 61 crystals, our DFT code and VASP agreed within 0.05 eV on a centre and 1 point on a share nine times in ten, but another choice of orbitals often changes a share by 10 to 60% of itself, and typically moves a centre by 0.1 eV, or by 0.3 for an early metal's d and 0.7 for a metal's p."}, "notes": ["Our DFT code projects the states on free atoms' orbitals, made orthogonal by Löwdin's method, and our own script averages over energy, so counts and shares are approximate.", "A shell's centre is the mean energy of the middle 80% of its filled states, over all its element's atoms, and its marks are the means around their 10% and 90% points. Its count includes its share of the bonds, so a formally empty shell has one too.", "What a shell has below the lowest energy that is counted, as in the 2s bands of N, O and F, is left out, so its count can be short.", "Energies are from the valence-band top, and states are counted down to −12 eV. A shell may have gaps between its marks, so its centre is a mean and needn't be a level. Weight in a distant band can pull a mark far out, and the centre too.", "The shares of the highest filled and the lowest empty state are means over any states that are degenerate with them. Those within 0.3 eV can differ, since a flatter band nearby can outweigh that state.", "The empty d shell of Ca is projected on for the shares, and not for the counts.", "The d shell of Ca is wide enough to take in part of the neighbours' states, so its weight in the filled states can be too high.", "The remaining notes are on the crystal's structure and ground state.", "The gap of a halide in r²SCAN is typically 25 to 35% too narrow, by our tests."], "caution": "Some of these results are doubtful; see the notes after them.", "structure": {"cell": {"a": 9.663, "b": 5.585, "c": 5.239, "beta": 90.28}, "sites": [["Ca", "2a", 0, 0, 0], ["B", "4i", 0.3304, 0, 0.3261], ["F", "4i", 0.1886, 0, 0.2557], ["F", "4i", 0.3454, 0, 0.5837], ["F", "8j", 0.1079, 0.295, 0.7844]], "relaxed_in": "r²SCAN", "starting_structure": "a guess, made by putting other elements into another crystal's structure, and relaxing or resizing it with learned potentials"}, "values": {"filled_shells": {"B 2p": {"electrons_per_atom": 0.8, "centre_eV": -4.34, "lower_mark_eV": -4.7, "upper_mark_eV": -3.0}, "F 2p": {"electrons_per_atom": 5.6, "centre_eV": -2.03, "lower_mark_eV": -5.1, "upper_mark_eV": -0.2}}, "shares_within_0.3_eV_of_the_valence_band_top_percent": {"F 2p": 99}, "shares_within_0.3_eV_of_the_conduction_band_bottom_percent": {"Ca 3d": 28, "F 2p": 1, "B 2p": 1, "the rest": 69}, "shares_of_the_highest_filled_state_percent": {"F 2p": 99}, "shares_of_the_lowest_empty_state_percent": {"Ca 3d": 19, "the rest": 81}}, "ground_state": {"method": "r²SCAN", "program": "our DFT code", "energy_above_hull_meV_per_atom": 37, "magnetic_order": "none"}, "notes_on_the_results": {"notes": ["The rest of the states lies in shells that aren't named, such as most elements' outer s, or in no orbital, as between the atoms. At the conduction-band bottom it is so large that the named shells are a poor description. Most metals' empty p shells aren't projected on, so their neighbours' counts and shares take in part of that weight.", "The remaining notes are on the crystal's structure and ground state.", "The crystal's relaxation moved far from the starting structure.", "The crystal lies 37 meV per atom above another structure of this formula, in space group Pbca."]}, "run_times": {"this_property": ["Our DFT code, r²SCAN single point with density of states, 2 runs (11 atoms, 5×5×5 k-mesh, 1,584-point k-mesh for the density of states): 13 to 15 s each on 16 vCPUs (AMD EPYC).", "Of these, the runs added for the analysis of the shells (methods run: r²SCAN) used 4.0 vCPU-minutes.", "Of these, the runs added for the analysis of the band edges (methods run: r²SCAN) used 3.5 vCPU-minutes.", "A calculation may also rest on runs that weren't added for it."]}}